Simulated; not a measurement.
{"formula": "Y2Sc2Si2N", "space_group": "I4/mmm", "property": "plasma frequency and Fermi velocity", "method": {"name": "r²SCAN", "program": "The DFT code and BoltzTraP2 26.3.1", "known_error": "In our tests on 28 metals, its plasma frequencies missed the measured ones by 13% in the median and were mostly too high, most of all in the magnets Fe and FeSn, at 1.7 and 2.6 times the measured."}, "notes": ["BoltzTraP2 interpolated the bands from 2360 irreducible k-points. The sums over the Fermi surface are at 300 K, without spin–orbit coupling. The plasma frequency is Drude's, unscreened. All electrons are taken to have one mean free path λ, which isn't calculated. Correlations that make electrons heavier are left out.", "These are the figures of the magnetic order that is given, and can change much with that order."], "caution": "The crystal's structure or ground state is in some doubt; see the notes after the results.", "values": {"plasma_frequency_eV": 2.18, "rms_fermi_velocity_1e5_m_per_s": 2.32, "resistivity_times_mean_free_path_1e-16_ohm_m2": 28.5, "lowest_plasma_frequency_eV": 2.02, "highest_plasma_frequency_eV": 2.26, "resistivity_times_mean_free_path_along_best_axis_1e-16_ohm_m2": 26.2, "resistivity_times_mean_free_path_along_worst_axis_1e-16_ohm_m2": 34.5, "spin_polarisation_of_current_percent": 53}, "structure": {"cell": {"a": 4.279, "c": 15.11}, "sites": [["Y", "4e", 0, 0, 0.1678], ["Sc", "4c", 0, 0.5, 0], ["Si", "4e", 0, 0, 0.3677], ["N", "2a", 0, 0, 0]], "relaxed_in": "r²SCAN", "starting_structure": "a guess, made by putting other elements into another crystal's structure, and relaxing or resizing it with learned potentials"}, "ground_state": {"method": "r²SCAN", "program": "dft", "energy_above_hull_meV_per_atom": 0, "magnetic_order": "ferromagnetic", "kind_of_order_is_decided_in_this_method": false}, "notes_on_the_results": {"notes": ["The plasma frequency is 2.26 eV in the ab plane and 2.02 along c, with a root mean square of 2.18.", "The resistivity times λ is 26.2 × 10⁻¹⁶ Ω m² in the ab plane and 34.5 along c, with a harmonic mean of 28.5.", "The mean plasma frequency is 1.91 eV for the majority spin and 1.06 eV for the minority spin, which add in squares. In these sums the two spins have 0.56 and 0.11 states per eV and atom, with root-mean-square velocities of 2.22 and 2.75 × 10⁵ m/s. With one relaxation time, the current's spin polarisation is 53%, in favour of the majority spin.", "The remaining notes are on the crystal's structure and ground state.", "The magnetic order is undecided, since the lowest states are too close to rank with confidence. DFT often gives a metal weak moments that the real one lacks, so this one's may not be real."]}, "run_times": {"this_property": ["r²SCAN single point with band energies, 10 runs (7 atoms, 800 k-points, spin-polarised): from 15 s (bands at 320 k-points) to 86 s (bands at 1,180 k-points) on 16 vCPUs, summing to 6.5 min.", "BoltzTraP2, band interpolation and Boltzmann transport, 5 runs (7 atoms): from 4 s (12 bands, 60 irreducible k-points) to 49 s (13 bands, 2,360 irreducible k-points) on 4 vCPUs (AMD EPYC), summing to 69 s.", "Together these used 1.8 vCPU-hours."]}}